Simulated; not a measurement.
{"film": "amorphous In–Ga oxide (In:Ga = 3:1)", "defect": "one added F", "series": "Added F atoms in amorphous In–Ga oxide (In:Ga = 3:1), from site to site", "method": "Plane-wave PAW DFT in our DFT code, at the one k-point (¼, ¼, ¼) and at the film's own fixed lattice. r²SCAN found the structures, with the middle of a smooth cutoff at 330 eV in the searches and then at 540 eV. HSE06, DD-PBE0 and HISS are single points at those structures, at 510 eV. DD-PBE0 has 1/ε∞ = 0.255 of exact exchange, by the film's calculated ε∞, and HISS is a double range-separated hybrid. An even number of electrons was relaxed without spin, and then tested for a lower magnetic state in r²SCAN, but not in the hybrids. \"HSE06, relaxed\" is no single point, but has each structure converged again in HSE06. At each charge DFT relaxed starting structures about the site. Where a first round of those gave a form of the wanted sort, with an even number of electrons, a learned potential proposed more. The lowest form of that sort was taken, which needn't be the lowest in the cell. Where hops were searched, it then settled, step by step, into any lower minimum that it reaches with its charge kept, either over less than 0.2 eV or, if that minimum is no hop away, by a way no higher than its lowest hop. The film wasn't annealed about it. Only the ion F⁻ was searched, between the film's atoms or in the place of an O that it pushes out. The first starts lay within about 3.5 Å of the chosen O, and were followed wherever they relaxed to. A hop moves the defect by over 1.5 Å, or changes which anions are bonded to each other. It keeps its charge all the way, and in r²SCAN has a barrier back of at least 0.15 eV. Ways on which the charge leaves for a band weren't aimed at, and don't count. A move of under 2.5 Å counts only if the ion both loses a metal and gains one. Changing places with an O was hardly searched. A hop may only cross the void that it's in, and leaving that can take several times as much, so the lowest doesn't show how mobile it is. A hop's barrier is r²SCAN's highest saddle over the start, with no zero-point energy or correction for images. Where it has several, those within 0.1 eV of that one were tested too, and some lower ones, as where its prefactor is large. Its rate adds the waiting time over any of them that lengthens the wait by a quarter or more in some method. An untested one may still be the slowest. A rate is along that one way, and counts no time in any minimum but the start. A hop's end may fall further. A single hop may be undone, so these aren't the activation energies of diffusion. Climbing-image nudged elastic bands (NEBs) ran towards the likeliest neighbouring minima. A saddle was sought at each hump, and any that converged was relaxed down both sides, until saddles, or NEBs with no hump, joined the two ends, or a few rounds had run. The lowest hops found are given, with each sort of end in turn. Rates are from harmonic transition-state theory with quantum modes and no thermal expansion, times Skodje and Truhlar's tunnelling factor for a parabolic barrier. A prefactor is one saddle's rate divided by exp(−barrier/kT), so it includes the zero-point energy, which the barrier leaves out. Every method's rate has r²SCAN's prefactor, in which any other mode within 15 cm⁻¹ of zero counts as 15. The modes are the whole cell's, at the lower cutoff. Structures and charges are r²SCAN's. A way that was still unjoined after a few rounds of NEBs was dropped, unless those put it under every joined hop, in which case more were run. In, Ga and Zn count as bonded to O, F or N within 2.65, 2.35 and 2.5 Å, and to Cl within 0.35 more. Two anions are bonded within 2.1 Å, or 2.3 with Cl. A metal's count of O leaves out an added O₂. Its bond to O is broken or made if it passes that length by 0.15 Å on both sides.", "film's_making": "The film is modelled by 8 cubic, periodic and stoichiometric cells of 180 atoms, with no surface and no hydrogen of their own. A learned potential cooled each from a melt, at 10 K/ps from 1,900 to 700 K, at no pressure. r²SCAN relaxed the cells to zero pressure, though a cube keeps a shear stress of about 1 GPa, and aged them: it put a vacancy (neutral, and +2) or a proton at each O, or a hydride beside each metal atom, relaxed, undid that and relaxed again, and kept any form that was over 0.04 eV lower with no O–O or metal–metal bond. A wider search can still find lower ones. A sputtered or ALD film isn't made so, and its structure may differ.", "known_errors": "At 14 sites of seven such defects in two compositions, r²SCAN's search was repeated with about twice the starts and paths. Two, of F and Cl in an O's place, found lower starts and hadn't ended. Of the others' 14 lowest barriers, eight stayed within 0.05 eV, and six fell, by 3 to 23%, so a lower hop is often missed. Converged again in cells four times as large, in r²SCAN at the lower cutoff, 13 barriers moved by 0.06 eV (root mean square; 4% of their mean), and one of them by about 20%. Another, which moves 26 atoms, didn't converge there. At the same structures, 94 r²SCAN barriers, none of them O₂'s, differed in VASP by 0.05 eV (root mean square; 4% of their mean), and the oxide ion's by 9%. Against the RPA at the same structures, 131 barriers of F, Cl, N₂ and the oxide ion differed by 8% in r²SCAN, 4% in HSE06, 5% in DD-PBE0 and 14% in HISS (root mean squares, over their mean of 1.3 eV). These defects' prefactors weren't tested, and nor was the harmonic approximation.", "lab_check": "We know of no measured barrier or rate that is surely this defect's, so these values are unchecked.", "cell": {"atoms": "In54 Ga18 O108", "side_Å": 13.21, "film's_density_g/cm³": 6.51}, "site": "cell 5, site 89, an O that was chosen at random, apart from its cell's others", "charges": [{"charge": "−1", "start": {"it_is": "a fluoride ion", "its_anions": [{"atom": "F", "its_metals_(and_how_many_O_each_has)": "In at 2.25 Å (5 O), In at 2.36 Å (5 O), In at 2.37 Å (4 O)", "Bader_charge_e": -0.82}]}, "search": "21 relaxations at neighbouring places, 14 NEBs and 20 saddles, some of which may be the same", "hops": [{"hop": "F moves to another place", "its_move_Å": 2.95, "its_metals": {"kept": "In", "lost": "In2", "gained": "In3"}, "saddles_on_the_way": 1, "film's_change": {"furthest_move": "F by 2.95 Å", "move_over_0.5_Å": "1 F and 2 O", "bonds_broken": "2 In–O", "bonds_made": "2 In–O"}, "saddle": {"its_unstable_mode_moves_most": "F", "its_anions": [{"atom": "F", "its_metals_(and_how_many_O_each_has)": "In at 2.19 Å (5 O), In at 2.25 Å (6 O)", "Bader_charge_e": -0.82}], "atoms_within_3.5_Å_of_the_moving_F_xyz": "F 0.00 0.00 0.00; In -1.08 -0.76 1.74; In 1.11 -0.44 -1.91; O 1.72 1.66 -0.58; O -2.07 -1.41 -0.03; O -0.57 0.99 -2.33; O 0.73 0.19 2.56; In -2.38 0.26 -1.28; In 1.85 1.52 1.52; In -0.02 2.69 -1.19; O 0.58 -2.28 1.84; O 2.62 -1.32 -0.75; O -0.29 -1.82 -2.76; In -1.22 -2.90 -1.19; O -1.94 0.96 2.72", "imaginary_wavenumber_cm⁻¹": 75}, "end": {"it_is": "a fluoride ion", "its_anions": [{"atom": "F", "its_metals_(and_how_many_O_each_has)": "In at 2.11 Å (6 O), In at 2.33 Å (6 O), In at 2.45 Å (5 O), In at 2.46 Å (5 O)", "Bader_charge_e": -0.81}]}, "end_over_the_start_eV": {"r²SCAN": 0.53, "HSE06": 0.54, "DD-PBE0": 0.55, "HISS": 0.64, "HSE06, relaxed": 0.53}, "barrier_eV": {"r²SCAN": 0.75, "HSE06": 0.79, "DD-PBE0": 0.8, "HISS": 0.94, "HSE06, relaxed": 0.79}, "barrier's_range_across_methods": {"eV": 0.19, "percent_of_their_mean": 23}, "zero-point_change_eV": -0.03, "rates": {"100 °C": {"prefactor_THz": 6.7, "log10_of_the_rate_per_second": {"r²SCAN": 2.7, "HSE06": 2.2, "DD-PBE0": 2.1, "HISS": 0.1, "HSE06, relaxed": 2.2}, "range_in_decades": 2.6}, "250 °C": {"prefactor_THz": 5.8, "log10_of_the_rate_per_second": {"r²SCAN": 5.5, "HSE06": 5.2, "DD-PBE0": 5.1, "HISS": 3.7, "HSE06, relaxed": 5.2}, "range_in_decades": 1.8}, "400 °C": {"prefactor_THz": 5.4, "log10_of_the_rate_per_second": {"r²SCAN": 7.1, "HSE06": 6.8, "DD-PBE0": 6.8, "HISS": 5.7, "HSE06, relaxed": 6.8}, "range_in_decades": 1.4}}}, {"hop": "F moves to another place", "its_move_Å": 3.3, "its_metals": {"kept": "In", "lost": "In2", "gained": "In"}, "saddles_on_the_way": 1, "film's_change": {"furthest_move": "F by 3.30 Å", "move_over_0.5_Å": "1 F and 1 O", "bonds_broken": "1 In–O", "bonds_made": "1 In–O"}, "saddle": {"its_unstable_mode_moves_most": "F", "its_anions": [{"atom": "F", "its_metals_(and_how_many_O_each_has)": "In at 2.03 Å (5 O), In at 2.03 Å (4 O)", "Bader_charge_e": -0.79}], "atoms_within_3.5_Å_of_the_moving_F_xyz": "F 0.00 0.00 0.00; In 0.97 -0.86 1.56; In -0.88 0.54 -1.75; O 1.82 -1.65 -0.46; O -1.90 1.65 -0.28; O -0.08 1.08 2.43; O 1.07 1.05 -2.51; O -0.99 -1.28 -2.69; In -1.07 2.77 1.26; O -2.54 -0.63 1.94; O -0.24 -2.36 2.30; O 2.72 0.06 1.99; In 0.61 -2.80 -1.81; In 2.73 -0.37 -2.03", "imaginary_wavenumber_cm⁻¹": 130}, "end": {"it_is": "a fluoride ion", "its_anions": [{"atom": "F", "its_metals_(and_how_many_O_each_has)": "In at 2.12 Å (4 O), In at 2.17 Å (5 O)", "Bader_charge_e": -0.78}]}, "end_over_the_start_eV": {"r²SCAN": 0.52, "HSE06": 0.53, "DD-PBE0": 0.54, "HISS": 0.61, "HSE06, relaxed": 0.52}, "barrier_eV": {"r²SCAN": 0.99, "HSE06": 0.9, "DD-PBE0": 0.91, "HISS": 0.88, "HSE06, relaxed": 0.89}, "barrier's_range_across_methods": {"eV": 0.1, "percent_of_their_mean": 11}, "zero-point_change_eV": 0.02, "rates": {"100 °C": {"prefactor_THz": 3.2, "log10_of_the_rate_per_second": {"r²SCAN": -0.8, "HSE06": 0.3, "DD-PBE0": 0.2, "HISS": 0.6, "HSE06, relaxed": 0.4}, "range_in_decades": 1.4}, "250 °C": {"prefactor_THz": 3.7, "log10_of_the_rate_per_second": {"r²SCAN": 3.1, "HSE06": 3.9, "DD-PBE0": 3.8, "HISS": 4.1, "HSE06, relaxed": 4.0}, "range_in_decades": 1.0}, "400 °C": {"prefactor_THz": 4.0, "log10_of_the_rate_per_second": {"r²SCAN": 5.2, "HSE06": 5.8, "DD-PBE0": 5.8, "HISS": 6.0, "HSE06, relaxed": 5.9}, "range_in_decades": 0.8}}}], "barriers_of_the_other_hops_that_were_found,_in_r²SCAN_at_the_lower_cutoff_eV": [1.5, 1.74, 1.91]}], "note_on_the_runs": "A run of rough relaxations has up to four, with the time of all and the steps of the longest.", "run_times": ["rough r²SCAN relaxations of a search, in our DFT code, 6 runs (181 atoms): 139 to 1,053 s each on 4 vCPUs (AMD EPYC, Intel Xeon).", "rough r²SCAN bands, with their saddles and descents, in our DFT code, 14 runs (181 atoms): 1,367 to 7,080 s each on 4 vCPUs (AMD EPYC, Intel Xeon).", "r²SCAN saddle search and single point, in our DFT code, 2 runs (181 atoms): 387 to 625 s each on 8 vCPUs (Intel Xeon).", "single points in HSE06, DD-PBE0, HISS, with the search for lower states, in our DFT code (181 atoms): 54 s on one H100.", "HSE06 saddle search and single point, in our DFT code, 2 runs (181 atoms): 712 to 809 s each on 16 vCPUs (AMD EPYC).", "r²SCAN relaxation and single point, in our DFT code, 2 runs (181 atoms): 508 to 544 s each on 8 vCPUs (Intel Xeon).", "single points in HSE06, DD-PBE0, HISS, with the search for lower states, in our DFT code, 3 runs (181 atoms): 793 to 897 s each on 16 vCPUs (AMD EPYC).", "HSE06 relaxation and single point, in our DFT code, 2 runs (181 atoms): 426 to 468 s each on 16 vCPUs (AMD EPYC).", "the whole cell's rough r²SCAN force constants, by finite differences, in our DFT code, 3 runs (181 atoms): 232 to 267 s each on one H100."]}